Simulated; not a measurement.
{"property": "ideal shear strength", "host": "TiO2", "host_structure": "rutile-type", "load": "shear on (0 0 1) along [0 1 0]", "series": ["Ideal strengths of rutile-type TiO2", "The ideal strength of rutile-type crystals in shear on (0 0 1) along [0 1 0]"], "definition": "The crystal's (0 0 1) planes, whose normal is z, are sheared evenly towards [0 1 0], which is x, with its atoms and the other five stresses relaxed. The ideal strength is the first peak of the true stress against the engineering strain, along a path that keeps the cell's periodicity and the symmetry that the load leaves. It is an upper bound for a crystal with no defects, and real ones usually fail far below it.", "method": "r²SCAN, PBEsol and RPBE each relaxed the crystal and followed its own path, in VASP 6.6.1 (a patched build), in a cell of 6 atoms with 432 k-points and Gaussian smearing of 0.07 eV. All values are from plane waves to 600 eV and the PAW datasets Ti_sv_GW and O_GW_new. Stresses were corrected for the basis's Pulay stress. An optimiser of ours relaxed whatever the load's symmetry leaves free, until what was left should change the stress by about 1% or 0.02 GPa, though a point, even the peak, can be some 6% high where the crystal is about to give way. The highest point was then nudged, within that symmetry, and relaxed again more tightly. A fall of under 2% or 0.03 GPa isn't counted as a peak. The peak is the highest calculated point, so its strain can be off by half a step, and its stress can be about 2% low. HSE06 is a single point at r²SCAN's peak, on 54 k-points. Its stress is the slope of its energy along that path, with r²SCAN's change to the finer mesh added, so it only estimates its own peak. The runs had no spin. r²SCAN's path was tested near its highest stress, and further back if it was unstable there. The test took the phonons by finite displacements (Phonopy), at the 6 wavevectors of a supercell of 36 atoms with 21 k-points, and long waves in every direction from the elastic constants under that stress. It misses instabilities at other wavevectors, and any that has healed by that strain. Wavevectors are in the conventional cell's reciprocal vectors. A long wave's stiffness isn't given where a phonon at Γ is imaginary. Gaps are those on the k-mesh. There is no spin–orbit coupling, zero-point motion or temperature.", "known_errors": "On the cases calculated so far, the main method missed its check against published measurements, most of them taken from abstracts or at second hand: a crystal's lowest limit in shear differed from the stress at an indenter's first pop-in by 38% (1.9 GPa) at the median of 22 crystals, and was the higher in 12, and the order was right in 83% of the pairs whose measurements differ by over 30%. In a sample of cases, a finer k-mesh with less smearing moved most peaks by under 1%, but several metals' by up to 7%. Where a curve pauses, the mesh can also decide whether that pause counts as the first peak, and so change the value severalfold. Single points in a second code, our DFT code, on the same structures gave most peak stresses within 2%, and all over 1 GPa within 6%. Where PBEsol's peak was estimated in the same way as HSE06's, as a test, it missed that functional's own by 1% at the median, but by over 10% in a few cases.", "peak_stress_GPa": {"r2SCAN": 34.9, "PBEsol": 32.1, "RPBE": 31.1, "HSE06": 37.5}, "agreement": "The methods span 6.4 GPa, or 19% of their mean size.", "strain_at_the_peak_percent": {"r2SCAN": 31.5, "PBEsol": 30.8, "RPBE": 31.5}, "how_the_path_ends": {"r2SCAN, PBEsol and RPBE": "The stress passes through a smooth peak."}, "earlier_instability": "In r²SCAN the path becomes unstable at about 2.3% strain and 2.97 GPa, which is 9% of its highest stress, by a soft phonon at Γ. Beyond that the crystal would leave this path. It may fail there, or turn into a less symmetric form that carries more, which wasn't followed.", "peak_stress_over_modulus_under_this_load_r2SCAN": 0.272, "unstrained_crystal": {"space_group": "P4_2/mnm (136)", "conventional_cell_to_which_the_indices_refer": {"r2SCAN": {"a_ang": 4.597, "c_ang": 2.953}, "PBEsol": {"a_ang": 4.592, "c_ang": 2.939}, "RPBE": {"a_ang": 4.687, "c_ang": 2.979}}, "modulus_under_this_load_from_the_elastic_constants_r2SCAN_GPa": 128, "the_same_from_a_parabola_through_the_path's_first_three_points_r2SCAN_GPa": 128, "structure_r2SCAN": {"cell_ang": [[0.0, -4.597, 0.0], [4.597, 0.0, 0.0], [0.0, 0.0, 2.953]], "atoms_ang": ["Ti 0.000 0.000 0.000", "Ti 2.298 -2.298 1.476", "O 1.401 -1.401 0.000", "O 3.196 -3.196 0.000", "O 3.699 -0.898 1.476", "O 0.898 -3.699 1.476"]}}, "path_r2SCAN": {"columns": ["strain_percent", "stress_GPa", "energy_meV_per_atom", "volume_change_percent", "strain_along_z_percent", "the_Ti–O_bond_that_stretches_most_ang", "gap_eV"], "rows": ["0.0 | 0.0 | 0.0 | 0.0 | 0.0 | 1.981 | 2.21", "1.4 | 1.79 | 0.8 | 0.0 | 0.0 | 1.981 | 2.21", "3.5 | 4.48 | 5.1 | 0.0 | 0.0 | 1.981 | 2.2", "7.0 | 8.94 | 20.4 | 0.0 | -0.1 | 1.982 | 2.17", "10.5 | 13.3 | 46.1 | -0.1 | -0.1 | 1.983 | 2.14", "14.0 | 17.6 | 82.1 | -0.3 | -0.3 | 1.986 | 2.15", "17.5 | 21.7 | 128.4 | -0.6 | -0.5 | 1.992 | 2.09", "21.0 | 25.6 | 184.7 | -1.1 | -0.8 | 2.002 | 1.89", "24.5 | 29.3 | 250.8 | -1.6 | -1.2 | 2.015 | 1.67", "28.0 | 32.7 | 327.6 | -2.3 | -1.9 | 2.038 | 1.41", "31.5 | 34.9 | 421.9 | -3.7 | -3.2 | 2.085 | 1.12", "33.2 | 34.4 | 485.9 | -5.1 | -4.1 | 2.13 | 0.95"]}, "tests_of_stability_r2SCAN": {"columns": ["strain_percent", "lowest_phonon", "stiffness_of_the_softest_long_wave_GPa"], "rows": ["1.4 | 1.49 THz at Γ | 45.9", "3.5 | 1.69i THz at Γ | –", "7.0 | 3.57i THz at Γ | –", "14.0 | 6.01i THz at Γ | –", "21.0 | 8.58i THz at Γ | –", "31.5 | 12.37i THz at Γ | –"]}, "path_PBEsol_strain_percent_and_stress_GPa": "0.0 0.0; 1.4 1.67; 3.5 4.19; 7.0 8.37; 10.5 12.5; 14.0 16.5; 17.5 20.3; 21.0 24.1; 24.5 27.6; 28.0 30.6; 29.8 31.7; 30.8 32.1; 31.5 31.9; 32.4 31.3; 33.2 3.89; 35.0 6.09", "path_RPBE_strain_percent_and_stress_GPa": "0.0 0.0; 1.4 1.54; 3.5 3.87; 7.0 7.71; 10.5 11.5; 14.0 15.3; 17.5 18.8; 21.0 22.3; 24.5 25.6; 28.0 28.6; 31.5 31.1; 35.0 30.2", "at_the_highest_stress_r2SCAN": {"space_group": "P2_1/c (14)", "stresses_xx_yy_zz_yz_xz_xy_GPa_tension_positive": [0.03, 0.03, 0.07, 0.0, 34.9, 0.0], "bonds_in_the_cell_with_their_lengths_unstrained_and_here_ang": ["4 Ti–O: 1.98 to 2.09", "4 Ti–O: 1.95 to 2.04", "4 Ti–O: 1.95 to 1.88"], "structure": {"cell_ang": [[0.0, -4.969, 0.0], [4.23, 0.0, 0.0], [0.93, 0.0, 2.858]], "atoms_ang": ["Ti 0.000 0.000 0.000", "Ti 2.580 -2.484 1.429", "O 1.114 -1.749 0.220", "O 3.116 -3.220 -0.220", "O 3.694 -0.736 1.649", "O 1.466 -4.233 1.209"]}}, "gaps_there_on_HSE06's_mesh_eV": {"HSE06": 2.16, "r2SCAN": 1.11}, "run_times": ["r²SCAN relaxation of the crystal, in VASP (6 atoms): 274 s on 16 vCPUs (AMD EPYC).", "r²SCAN relaxations along the path, in VASP, 2 runs (6 atoms): 215 to 1,820 s each on 16 vCPUs (AMD EPYC).", "HSE06 single point at the peak, in VASP (6 atoms): 424 s on 32 vCPUs (Intel Xeon).", "r²SCAN single point at the peak, in VASP (6 atoms): 20 s on 16 vCPUs (AMD EPYC).", "r²SCAN phonons and stiffness of the unstrained crystal, in VASP (24 atoms): 652 s on 32 vCPUs (AMD EPYC).", "r²SCAN phonons and stiffness of the strained crystal, in VASP, 6 runs (36 atoms): 1,758 to 2,634 s each on 32 vCPUs (AMD EPYC, Intel Xeon).", "PBEsol relaxation of the crystal, in VASP (6 atoms): 53 s on 16 vCPUs (AMD EPYC).", "PBEsol relaxations along the path, in VASP (6 atoms): 1,230 s on 16 vCPUs (AMD EPYC).", "RPBE relaxation of the crystal, in VASP (6 atoms): 63 s on 16 vCPUs (AMD EPYC).", "RPBE relaxations along the path, in VASP (6 atoms): 599 s on 16 vCPUs (AMD EPYC)."]}